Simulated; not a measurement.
{"reaction": "WBr5 + H2O2 → W(OOH)Br4 + HBr", "what": "Protolysis in the gas: the OOH of H2O2 takes the place of Br on W, and that leaves with its H.", "about": "One reaction of two uncharged molecules in the gas. The first is a precursor for atomic layer or chemical vapour deposition, a fragment of one or the product of its earlier exchanges, and the other a co-reactant, etchant, by-product or radical that it may meet. Such reactions run where doses overlap, and are only analogues of those on a surface. The reaction was listed by rule, so the same pair may react faster in another way, and its molecules may never have been made. Each is taken as a monomer, though some, such as BH3 and many of Al's, dimerise. Formulas show which atoms are joined, and no multiple bonds.", "method": {"program": "PySCF 2.15.1, in Gaussian basis sets with density fitting. Elements beyond Kr have scalar-relativistic core potentials, and lighter ones no relativity.", "search": "The learned potential OrbMol-v2 searched each molecule's shapes, conformers and spins. It sought the path from random guesses with the bonds half made, and by drawing the free molecules together, and followed each saddle down on both sides. Isomers of one complex are taken to interconvert freely.", "structures": "The lowest few forms of each molecule and the lowest path's saddles were relaxed in ωB97X-D3(BJ), in def2-TZVP with def2-SVP on C and H. So were that path's intermediates, and the reactants' complex and the deepest one where the potential binds them by over 34 kJ/mol, in one whole spin. That functional also gave the harmonic vibrations (by finite differences), the dipoles, the Mayer bond orders and the Hirshfeld charges, whose free atoms are spherical, spin-restricted Hartree–Fock ones.", "energies": "Single points on those structures in def2-TZVPD, with no counterpoise correction. ωB97M-V is the main method, and each molecule has the spin that is lowest in it. Open shells are unrestricted, and so is a singlet saddle, pair's complex or molecule with a partly filled d shell, where ωB97X-D3(BJ) finds that lower. Those states were tested for stability only in that functional, from which the others start. The d⁰ molecules of Cr, Ru and Os were tested too, unless a doubt says otherwise, but are taken as open shells only where all four functionals prefer that by 8 kJ/mol or more, since exact exchange favours it. Other singlet molecules are restricted and untested. r²SCAN has no exact exchange, and usually puts barriers too low. Spin–orbit coupling is left out, but for the levels of free O, OH and halogen atoms, which are from separate first-order PBE0 runs in our DFT code.", "thermal_terms": "Ideal gases at 1 bar, of rigid rotors with unscaled harmonic vibrations, each in one conformer. The entropy of modes under about 100 cm⁻¹ is damped by Grimme's formula. All the methods share these terms.", "rates": "Transition-state theory from the free reactants over each saddle, with Eckart's tunnelling. That is in series with their meeting, as hard spheres 5 Å across, and with the products' parting, by detailed balance with such a meeting (or for a single product, with its falling apart at kT/h). They're forward rates, in the limit of high pressure, with any complex in a steady state. An error of 10 kJ/mol changes one eightfold at 300 °C. The shared entropies' error can be tenfold too, and isn't in the spread."}, "known_errors": ["Against measurements on small molecules, ωB97M-V missed three of our five marks. Its reaction enthalpies are off by 7 kJ/mol on average (8%) in 27 cases with no transition metal, which passed, and by 20 (24%) in 14 with one, which missed. Its 16 rates of abstraction are off threefold on average, which passed. Its 12 other rates are off twentyfold, and their changes between like cases by 106%, which missed. The worst are its only two of transition metals: Ti(NMe2)4 with NH3 is ten million times too slow, for no known reason, and Fe(CO)4 with H2, which changes spin, 20,000 times too fast. Its 20 activation energies are off by 7 kJ/mol (42%), which missed. In that order CCSD(T), which lacks that Ti case, is off by 6%, 16%, elevenfold, eightfold and 21%. Four more cases have no calculated rate. Nearly all the rates are of silanes and germanes, and none is of Mo, W, Ru, Rh or Ir, nor of an exchange between centres, a silylation, an addition to an oxo or a transfer of O.", "In 47 random cases with a rate, most of them small, a separate search from other random starts gave one over ten times higher in 1 (2%), by 300,000 times, and over ten times lower in 2.", "DFT refines only the potential's lowest saddle for a stage, unless that fails. "], "molecules": {"WBr5": {"spin": "doublet", "reacting_bonds": ["W–Br 2.39 Å, order 1.20"], "charges_e": ["W +0.39"], "dipole_D": 1.19, "symmetry_number": 2}, "H2O2": {"spin": "singlet", "reacting_bonds": ["H–O 0.97 Å, order 0.98"], "dipole_D": 1.85, "symmetry_number": 2}, "W(OOH)Br4": {"spin": "doublet", "reacting_bonds": ["W–O 1.90 Å, order 1.03; summed over that group's 2 donor atoms, 1.39"], "charges_e": ["W +0.45"], "dipole_D": 1.59, "symmetry_number": 1}, "HBr": {"spin": "singlet", "reacting_bonds": ["H–Br 1.42 Å, order 0.99"], "dipole_D": 0.95, "symmetry_number": 1}}, "reaction_enthalpy_at_298_K_kJ_mol": {"ωB97M-V": -28.2, "PW6B95-D3(BJ)": -15.8, "PBE0-D3(BJ)": -14.3, "r²SCAN-D4": -32.5, "range": "18.2 kJ/mol, 80% of their mean size", "signs": "agree"}, "of_which_zero_point_kJ_mol": -8.4, "reaction_entropy_at_298_K_J_mol_K": -19.3, "ωB97M-V_reaction_free_energy_at_1_bar_kJ_mol": {"100 °C": -21.2, "200 °C": -19.6, "300 °C": -18.1, "400 °C": -16.8}, "paths": [{"whole_spin": "doublet", "tries": 240, "path": "The lowest found. A lower one may exist.", "stages": [{"saddle_between": "the reactants' complex and the products' complex, by descents in DFT", "imaginary_mode_cm-1": "746i", "enthalpy_over_the_free_reactants_at_298_K_kJ_mol": {"ωB97M-V": 15.8, "PW6B95-D3(BJ)": 18.4, "PBE0-D3(BJ)": 12.2, "r²SCAN-D4": -4.1, "range": "22.5 kJ/mol, 178% of their mean size", "signs": "differ"}, "of_which_zero_point_kJ_mol": -10.3, "entropy_at_298_K_J_mol_K": -170.9, "parting": ["W–Br 2.75 Å, order 0.52", "H–O 1.43 Å, order 0.20"], "forming": ["W–O 2.00 Å, order 0.82; summed over that group's 2 donor atoms, 0.90", "H–Br 1.55 Å, order 0.71"], "charge_on_the_first_reactants_atoms_e": 0.01, "spin_on_them": 1.0, "structure_Å": "W 0.00 0.00 0.00; Br 2.10 0.47 1.00; Br 0.48 -0.61 -2.25; Br -2.63 -0.50 -0.62; Br 0.15 -2.37 0.75; Br -0.36 2.34 -0.56; O -1.18 0.24 1.59; H -2.35 -0.16 0.86; O -0.81 -0.27 2.85; H -0.57 -1.20 2.64"}], "lowest_complexes_found": [{"what": "the reactants' complex", "enthalpy_over_the_free_reactants_at_298_K_kJ_mol": {"ωB97M-V": -60.4, "PW6B95-D3(BJ)": -56.0, "PBE0-D3(BJ)": -54.6, "r²SCAN-D4": -58.7, "range": "5.8 kJ/mol, 10% of their mean size", "signs": "agree"}, "entropy_at_298_K_J_mol_K": -164.9, "parting": ["W–Br 2.48 Å, order 1.00", "H–O 0.98 Å, order 0.93"], "forming": ["W–O 2.33 Å, order 0.34; summed over that group's 2 donor atoms, 0.37", "H–Br 2.38 Å, order 0.07"], "charge_on_the_first_reactants_atoms_e": -0.13, "spin_on_them": 1.0}]}], "rates": {"°C": [100, 200, 300, 400], "log10_rate_constant_cm3_per_molecule_and_s": {"ωB97M-V": [-17.4, -16.8, -16.4, -16.1], "PW6B95-D3(BJ)": [-17.8, -17.1, -16.7, -16.3], "PBE0-D3(BJ)": [-16.9, -16.4, -16.1, -15.8], "r²SCAN-D4": [-14.8, -14.8, -14.7, -14.6], "range": [3.0, 2.3, 2.0, 1.7]}, "ωB97M-V_log10_chance_per_collision": [-8.0, -7.5, -7.1, -6.8], "ωB97M-V_limited_at_300_°C_by": "a saddle", "ωB97M-V_tunnelling_factor_at_the_highest_saddle": [1.5, 1.3, 1.2, 1.1]}, "doubts": ["An open 5d shell has strong spin–orbit coupling, which is left out, and can move these energies by tens of kJ/mol."], "run_times": ["search over shapes, conformers and spins, with the learned potential OrbMol-v2, 4 runs (2 to 8 atoms): 14 to 26 s each on 4 vCPUs (AMD EPYC, Intel Xeon).", "ωB97X-D3(BJ) relaxations and vibrations, and single points in four functionals, in PySCF, 2 runs (6 to 8 atoms): 6,955 to 9,059 s each on 16 vCPUs (AMD EPYC).", "ωB97X-D3(BJ) relaxations and vibrations, and single points in four functionals, in PySCF, 2 runs (2 to 4 atoms): 10 to 23 s each on 4 vCPUs (AMD EPYC).", "search for a reaction's path, with the learned potential OrbMol-v2, 2 runs (10 atoms): 259 to 430 s each on 16 vCPUs (AMD EPYC).", "ωB97X-D3(BJ) saddle search and vibrations, and single points in four functionals, in PySCF (10 atoms): 10,403 s on 16 vCPUs (AMD EPYC).", "ωB97X-D3(BJ) relaxation of a complex, its vibrations, and single points in four functionals, in PySCF (10 atoms): 8,802 s on 16 vCPUs (AMD EPYC)."]}